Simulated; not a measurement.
{"material": "F-43m ZnS(110) on Fm-3m Mg₂Sn(110)", "family": "junctions of semiconductors and insulators", "design": {"substrate": "Mg2Sn", "film": "ZnS", "fit": 1}, "method": "One abrupt interface between two stoichiometric slabs in vacuum, at 0 K, with the film strained to the substrate. Indices are on the axes of each space group's standard setting. Each crystal was relaxed beforehand in r²SCAN+rVV10 in VASP. The learned potential PET-MAD ranked its faces and endings, and with D3 chose the arrangement, and but for magnetic metals and some other magnets set the film's thinning and inner displacements and each slab's far face, which DFT holds as they are. r²SCAN+rVV10 in our DFT code (PAW, 480 eV, dipole correction) relaxed up to 6 Å on each side of the interface, and the same atoms of each slab alone, for up to three pairs of endings. The values are those of the pair with the highest work of separation less the cost of its two cuts, which is the potential's less what the bare slabs gain in DFT. Band edges are those of the unstrained bulk crystals in HSE06, plus any spin–orbit shift from r²SCAN in VASP, lined up by the atoms' potentials in each slab's middle, and followed to the interface along any field there.", "check_against_measurements": {"summary": "The valence offsets were compared with published measurements on 103 pairs, whatever face was measured, and the conduction offsets on 40, many of them derived from measured gaps. They were 0.91 and 0.93 eV off (root mean square). Half of the valence offsets were within 0.38 eV, but 19 missed by over 1 eV, and the worst by 3.9 eV. Sorted afterwards, those with a face that is said to be made neutral by a partly filled plane, or with a warning of a field, did no better than predicting no change, and those with a gap of over 6 eV were about 1.2 eV off. The work and the dipole are unchecked. About a fifth of the library was added after this comparison: most of its magnets, ordered alloys and semimetals, every crystal of over 24 atoms, and those with Pr, Nd or a noble gas.", "properties": {"valence offset": {"bar": "missed, with a mean error in a change of 0.92 eV, against a bar of 0.35 and 1.76 for predicting no change", "least_change_taken_as_resolved": "0.95 eV"}, "conduction offset": {"bar": "missed, with a mean error in a change of 0.70 eV, against a bar of 0.35 and 1.42 for predicting no change", "least_change_taken_as_resolved": "0.95 eV"}}}, "known_limit": "Our DFT code often warns that a k-mesh, which is shifted off Γ, lacks the crystal's symmetry. For 107 bulk crystals with that warning, the HSE06 gaps were within 0.1 eV of VASP's. Its effect on the slabs is untested.", "warnings": ["Nothing tests how far the two crystals would react in time, or whether this interface could be grown. Other faces, endings or oxygen contents can give very different values."], "caution": "Some of these results are doubtful; see the notes after them.", "substrate": {"formula": "Mg2Sn", "space_group": "Fm-3m", "lattice_lengths_A": [6.737, 6.737, 6.737], "face": "(110)", "cells_in_the_ending": 1, "outer_planes_before_relaxing": "Mg₂Sn, Mg₂Sn at 2.4 Å", "on_the_relaxed_bare_face": "each element's outermost atom lies at a depth of 0.0 Å for Sn and 0.3 Å for Mg", "hse06_gap_eV": 0.04, "r2scan_rvv10_gap_without_spin_orbit_coupling_eV": 0.2, "spin_orbit_coupling_included": true, "bare_ionisation_energy_eV": 3.9, "bare_electron_affinity_eV": 3.86}, "film": {"formula": "ZnS", "space_group": "F-43m", "lattice_lengths_A": [5.37, 5.37, 5.37], "face": "(110)", "cells_in_the_ending": 1, "outer_planes_before_relaxing": "ZnS, ZnS at 1.9 Å", "on_the_relaxed_bare_face": "each element's outermost atom lies at a depth of 0.0 Å for S and 0.5 Å for Zn", "note": "The lattice lengths are the unstrained crystal's, and the bare levels the strained film's.", "hse06_gap_eV": 3.4, "r2scan_rvv10_gap_without_spin_orbit_coupling_eV": 2.7, "spin_orbit_coupling_included": true, "bare_ionisation_energy_eV": 6.77, "bare_electron_affinity_eV": 3.37}, "fit": "3 cells of ZnS(110) on 2 of Mg₂Sn(110), with [1-1-2] along [001], in 64.2 Å² and 120 atoms; the film is strained by +2.4% and +2.4% in the plane and −1.6% along its normal", "values": {"valence_offset_eV": -1.7, "conduction_offset_eV": 1.67, "work_of_separation_J_per_m2": 0.58, "shortest_distance_across_A": 2.42, "interface_dipole_eV": 1.17, "alignment": "straddling (type I), with the lower conduction edge in Mg₂Sn and the higher valence edge in Mg₂Sn"}, "standard_errors": {}, "definitions": {"valence_offset_eV": "The film's valence edge less the substrate's.", "conduction_offset_eV": "The film's conduction edge less the substrate's.", "work_of_separation_J_per_m2": "The energy to part the interface into two relaxed slabs, with the film still strained.", "shortest_distance_across_A": "The shortest distance between an atom of the substrate and one of the film.", "interface_dipole_eV": "How far joining raises the film's levels against the substrate's, from where a common vacuum level puts them."}, "search": ["the learned potential PET-MAD, with D3's dispersion, relaxed 32 placings, and has a work of separation of 0.57 J/m² for this one", "Mg₂Sn ends, before relaxing and in one cell of its face, in Mg₂Sn, Mg₂Sn at 2.4 Å", "ZnS ends, before relaxing and in one cell of its face, in ZnS, ZnS at 1.9 Å"], "other_endings": [], "bonding": "shortest distance across 2.42 Å (S–Mg, the film's atom first); contacts within 1.17 times their covalent radii and 0.7 Å of both atoms' shortest: S–Mg 4.7 per nm² at 2.42–2.55 Å, Zn–Mg 4.7 per nm² at 2.60–2.91 Å, Zn–Sn 3.1 per nm² at 2.78–2.80 Å", "structure": {"cell_A": [[0.0, 6.737, 0.0], [-9.528, 0.0, 0.0], [0.0, 0.0, 53.76]], "symbols": "Mg Mg Sn Mg Mg Sn Mg Mg Sn Mg Mg Sn Mg Mg Sn Mg Mg Sn Mg Mg Sn Mg Mg Sn Mg Mg Sn Mg Mg Sn Mg Mg Sn Mg Mg Sn Mg Mg Sn Mg Mg Sn Mg Mg Sn Mg Mg Sn Mg Mg Sn Mg Mg Sn Mg Mg Sn Mg Mg Sn Zn S Zn S Zn S Zn S Zn S Zn S Zn S Zn S Zn S Zn S Zn S Zn S Zn S Zn S Zn S Zn S Zn S Zn S Zn S Zn S Zn S Zn S Zn S Zn S Zn S Zn S Zn S Zn S Zn S Zn S", "substrate_atoms": 60, "positions_from_the_learned_potential_A": [[-4.76, 4.91, 6.79], [-4.76, 1.83, 6.79], [-2.38, 3.37, 6.5], [-2.38, 1.73, 8.97], [-2.38, 5.0, 8.97], [-4.77, 0.0, 9.0], [-4.76, 5.05, 11.39], [-4.76, 1.68, 11.39], [-2.38, 3.37, 11.39], [-2.38, 1.68, 13.77], [-2.38, 5.05, 13.77], [-4.76, 0.0, 13.77], [-4.76, 5.05, 16.16], [-4.76, 1.68, 16.16], [-2.38, 3.37, 16.16], [-2.38, 1.68, 18.54], [-2.38, 5.05, 18.54], [-4.76, 0.0, 18.54], [-4.76, 5.05, 20.92], [-4.76, 1.68, 20.92], [-2.38, 3.37, 20.92], [-2.38, 1.68, 23.3], [-2.38, 5.05, 23.3], [-4.76, 0.0, 23.3], [-4.72, 4.83, 25.43], [-4.79, 1.59, 25.74], [-2.36, 3.32, 25.68], [-2.68, 1.68, 28.33], [-2.46, 5.1, 28.12], [-5.04, 6.27, 27.71], [-9.53, 4.91, 6.79], [-9.53, 1.83, 6.79], [-7.14, 3.37, 6.5], [-7.15, 1.73, 8.97], [-7.14, 5.0, 8.97], [-0.0, 0.0, 9.0], [0.0, 5.05, 11.39], [0.0, 1.68, 11.39], [-7.15, 3.37, 11.39], [-7.15, 1.68, 13.77], [-7.15, 5.05, 13.77], [0.0, 0.0, 13.77], [0.0, 5.05, 16.16], [0.0, 1.68, 16.16], [-7.15, 3.37, 16.16], [-7.15, 1.68, 18.54], [-7.15, 5.05, 18.54], [0.0, 0.0, 18.54], [0.0, 5.05, 20.92], [0.0, 1.68, 20.92], [-7.15, 3.37, 20.92], [-7.15, 1.68, 23.3], [-7.15, 5.05, 23.3], [0.0, 0.0, 23.3], [-0.02, 5.15, 25.78], [-9.51, 1.74, 25.67], [-7.17, 3.42, 25.78], [-7.02, 1.48, 27.97], [-7.78, 4.93, 28.49], [-0.13, 0.27, 28.07], [-1.86, 0.67, 46.72], [-2.86, 2.63, 47.26], [-2.08, 3.72, 45.37], [-2.89, 5.94, 45.3], [-2.08, 0.35, 43.41], [-9.24, 0.33, 43.45], [-2.08, 3.71, 41.57], [-2.9, 5.93, 41.57], [-2.08, 0.35, 39.7], [-2.9, 2.56, 39.7], [-2.08, 3.71, 37.83], [-2.9, 5.93, 37.83], [-2.08, 0.35, 35.96], [-9.25, 0.32, 35.96], [-2.08, 3.7, 34.09], [-2.91, 5.9, 34.14], [-2.06, 0.29, 32.3], [-9.25, 0.28, 32.29], [-2.05, 3.51, 30.3], [-2.84, 5.81, 30.53], [-5.04, 2.91, 46.72], [-6.03, 4.87, 47.26], [-5.26, 5.97, 45.37], [-6.07, 1.45, 45.3], [-5.25, 2.6, 43.41], [-2.88, 2.58, 43.45], [-5.26, 5.96, 41.57], [-6.07, 1.44, 41.57], [-5.26, 2.59, 39.7], [-6.07, 4.81, 39.7], [-5.26, 5.96, 37.83], [-6.07, 1.44, 37.83], [-5.26, 2.59, 35.96], [-2.9, 2.56, 35.96], [-5.27, 5.98, 34.08], [-6.05, 1.48, 34.07], [-5.27, 2.68, 32.19], [-2.89, 2.5, 32.24], [-5.16, 6.13, 30.37], [-6.18, 1.57, 30.37], [-8.21, 5.16, 46.72], [-9.21, 0.38, 47.26], [-8.43, 1.48, 45.37], [-9.25, 3.69, 45.3], [-8.43, 4.85, 43.41], [-6.06, 4.83, 43.45], [-8.44, 1.47, 41.57], [-9.25, 3.69, 41.57], [-8.44, 4.84, 39.7], [-9.25, 0.32, 39.7], [-8.44, 1.47, 37.83], [-9.25, 3.69, 37.83], [-8.44, 4.84, 35.96], [-6.07, 4.81, 35.96], [-8.41, 1.47, 34.11], [-9.24, 3.68, 34.08], [-8.43, 4.8, 32.19], [-6.07, 4.88, 32.16], [-8.56, 1.4, 30.41], [-9.12, 3.68, 30.26]], "relaxed_positions_A": [[-4.76, 4.91, 6.79], [-4.76, 1.83, 6.79], [-2.38, 3.37, 6.5], [-2.38, 1.73, 8.97], [-2.38, 5.0, 8.97], [-4.77, 0.0, 9.0], [-4.76, 5.05, 11.39], [-4.76, 1.68, 11.39], [-2.38, 3.37, 11.39], [-2.38, 1.68, 13.77], [-2.38, 5.05, 13.77], [-4.76, 0.0, 13.77], [-4.76, 5.05, 16.16], [-4.76, 1.68, 16.16], [-2.38, 3.37, 16.16], [-2.38, 1.68, 18.54], [-2.38, 5.05, 18.54], [-4.76, 0.0, 18.54], [-4.76, 5.05, 20.92], [-4.76, 1.68, 20.92], [-2.38, 3.37, 20.92], [-2.38, 1.68, 23.3], [-2.38, 5.05, 23.3], [-4.76, 0.0, 23.3], [-4.58, 4.78, 25.32], [-4.81, 1.45, 25.84], [-2.34, 3.25, 25.65], [-2.41, 1.95, 28.35], [-2.65, 5.07, 28.13], [-5.51, 5.75, 27.73], [-9.53, 4.91, 6.79], [-9.53, 1.83, 6.79], [-7.14, 3.37, 6.5], [-7.15, 1.73, 8.97], [-7.14, 5.0, 8.97], [-0.0, 0.0, 9.0], [0.0, 5.05, 11.39], [0.0, 1.68, 11.39], [-7.15, 3.37, 11.39], [-7.15, 1.68, 13.77], [-7.15, 5.05, 13.77], [0.0, 0.0, 13.77], [0.0, 5.05, 16.16], [0.0, 1.68, 16.16], [-7.15, 3.37, 16.16], [-7.15, 1.68, 18.54], [-7.15, 5.05, 18.54], [0.0, 0.0, 18.54], [0.0, 5.05, 20.92], [0.0, 1.68, 20.92], [-7.15, 3.37, 20.92], [-7.15, 1.68, 23.3], [-7.15, 5.05, 23.3], [0.0, 0.0, 23.3], [-0.03, 5.16, 25.82], [-9.5, 1.73, 25.72], [-7.06, 3.54, 26.0], [-7.1, 1.35, 27.98], [-8.1, 4.8, 28.74], [-0.24, 0.21, 28.07], [-1.96, 0.62, 46.78], [-2.96, 2.58, 47.32], [-2.18, 3.67, 45.43], [-3.0, 5.89, 45.35], [-2.18, 0.3, 43.47], [-9.34, 0.28, 43.51], [-2.18, 3.66, 41.62], [-3.0, 5.88, 41.62], [-2.18, 0.3, 39.75], [-3.0, 2.51, 39.75], [-2.18, 3.66, 37.89], [-3.0, 5.88, 37.89], [-2.18, 0.3, 36.02], [-9.35, 0.27, 36.02], [-2.19, 3.68, 34.16], [-3.01, 5.89, 34.17], [-2.19, 0.32, 32.32], [-9.38, 0.22, 32.33], [-2.33, 3.6, 30.36], [-3.05, 5.95, 30.49], [-5.14, 2.86, 46.78], [-6.13, 4.82, 47.32], [-5.36, 5.92, 45.43], [-6.17, 1.4, 45.35], [-5.35, 2.55, 43.47], [-2.99, 2.53, 43.51], [-5.36, 5.91, 41.62], [-6.17, 1.39, 41.62], [-5.36, 2.54, 39.75], [-6.17, 4.76, 39.75], [-5.36, 5.91, 37.89], [-6.17, 1.39, 37.89], [-5.36, 2.54, 36.02], [-3.0, 2.51, 36.02], [-5.36, 5.92, 34.15], [-6.17, 1.41, 34.12], [-5.38, 2.58, 32.23], [-3.02, 2.53, 32.31], [-5.36, 6.02, 30.49], [-6.28, 1.45, 30.35], [-8.31, 5.11, 46.78], [-9.31, 0.33, 47.32], [-8.53, 1.43, 45.43], [-9.35, 3.64, 45.35], [-8.53, 4.8, 43.47], [-6.16, 4.78, 43.51], [-8.54, 1.42, 41.62], [-9.35, 3.64, 41.62], [-8.54, 4.79, 39.75], [-9.35, 0.27, 39.75], [-8.54, 1.42, 37.89], [-9.35, 3.64, 37.89], [-8.54, 4.79, 36.02], [-6.17, 4.76, 36.02], [-8.52, 1.41, 34.15], [-9.36, 3.62, 34.17], [-8.56, 4.74, 32.31], [-6.2, 4.78, 32.26], [-8.69, 1.3, 30.42], [-9.31, 3.58, 30.45]], "largest_force_eV_per_A": 0.034}, "notes_on_the_results": {"warnings": ["r²SCAN all but closes Mg₂Sn's gap, so its edges are less sure.", "The joined cell has rearranged, moving an atom of Sn in Mg₂Sn by 1.3 Å, and another search could end elsewhere."]}, "run_times": ["structure search with the learned potential PET-MAD and D3 (120 atoms): 141 s on 16 vCPUs (AMD EPYC).", "r²SCAN+rVV10 potentials and edges of a bulk crystal in our DFT code, 2 runs (2 to 3 atoms): 4 s each on 16 vCPUs (AMD EPYC).", "HSE06 band edges of a bulk crystal in our DFT code, 2 runs (2 to 3 atoms): 6 to 9 s each on 16 vCPUs (AMD EPYC, Intel Xeon).", "r²SCAN+rVV10 relaxation of a slab in our DFT code, 3 runs (60 to 120 atoms): 24 to 360 s each on 16 vCPUs (AMD EPYC).", "r²SCAN+rVV10 single point of a slab in our DFT code, 3 runs (60 to 120 atoms): 23 to 112 s each on 16 vCPUs (AMD EPYC)."]}